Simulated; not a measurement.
{"series": "Tensile strength of grain boundaries of W (bcc) with P", "what_changes": "the boundary, and with it the coverage", "about": "These values are gathered from the members' own records, and the series may have further members that aren't given here. A pair of members is compared in the methods that have both. The methods disagree on it if two put it in opposite orders, each by more than any stated margin, and it's otherwise too close to tell if one is within that margin. Signs are counted likewise. A percentage is null where the mean size is within the margin. Agreement between methods doesn't show that they're right.", "quantities": [{"quantity": "the ideal tensile strength, in GPa", "methods_and_checks": ["Plane-wave PAW DFT in VASP 6.6.1 (our patched build, which its runs name), at 0 K, without vibrations or spin–orbit coupling. A periodic bicrystal is stretched along its boundaries' normal, with its width held at the bulk's and no shear strain, and its atoms are relaxed at each step. The strength is the highest normal stress on that path. r²SCAN, PBEsol and RPBE each have a path of their own, on their own lattice and with their own random shaking. The cell is too small for a crack or a dislocation to start locally, so this is an ideal strength, far above a real one. In our tests, other shaking and a finer k-mesh changed 15 strengths of six boundaries by a median 2%, but one by over 10% (Cu with Bi), and moved Cu's stresses before the peak by up to 9% of its strength, and Al's by about 5%. Merely rerunning an Ir boundary that rearranges changed its strength by up to 12%. Doubling the cell's narrow side lowered the strength of Mo's Σ5 (310) by 11%, and made the Σ3 (111) of Mo and W give way sooner too, but didn't change that of NiAl's Σ5 (310). A second code, our DFT code, with the unstretched cell's height and shear relaxed, gave seven r²SCAN strengths from 5% lower to 0.5% higher. This sort passed its lab check, of the sign of a guest's effect in metals, but with no margin. By the median of two or three boundaries, r²SCAN had the right sign for 36 of 37 pairs of guest and metal that mechanical tests find embrittled, and for 4 of 6 that they find strengthened. Three of those six changes are within 2% of zero, and it wrongly has Th weaken Ir by about 30%. Two more pairs had too few values. Most of the measurements are loose, and the strengths' sizes are unchecked."], "members": [{"member": "Σ3 (111)[1-10] symmetric tilt boundary, at 5.7 atoms per nm²", "note": "In r²SCAN, the boundary with P has a step that didn't converge, so its highest stress is less sure. In r²SCAN, the boundary with P had parted by its highest stress, with no bond left between the grains' own atoms, so that stress is what the guest's own bonds bear across the gap, and not what the intact boundary bore. In PBEsol and RPBE, the boundary with P left its starting form before its highest stress, as neighbours slid by over 1 Å, so that is a rearranged structure's.", "r²SCAN": 30.7}, {"member": "Σ7 (321)[-111] symmetric tilt boundary, at 2.7 atoms per nm²", "r²SCAN": 30.5, "PBEsol": 31.2, "RPBE": 27.7}, {"member": "Σ9 (114)[1-10] symmetric tilt boundary, at 4.7 atoms per nm²", "r²SCAN": 28.9, "PBEsol": 29.9, "RPBE": 25.8}]}, {"quantity": "its change from that of the clean boundary, in per cent", "methods_and_checks": ["Plane-wave PAW DFT in VASP 6.6.1 (our patched build, which its runs name), at 0 K, without vibrations or spin–orbit coupling. A periodic bicrystal is stretched along its boundaries' normal, with its width held at the bulk's and no shear strain, and its atoms are relaxed at each step. The strength is the highest normal stress on that path. r²SCAN, PBEsol and RPBE each have a path of their own, on their own lattice and with their own random shaking. The cell is too small for a crack or a dislocation to start locally, so this is an ideal strength, far above a real one. In our tests, other shaking and a finer k-mesh changed 15 strengths of six boundaries by a median 2%, but one by over 10% (Cu with Bi), and moved Cu's stresses before the peak by up to 9% of its strength, and Al's by about 5%. Merely rerunning an Ir boundary that rearranges changed its strength by up to 12%. Doubling the cell's narrow side lowered the strength of Mo's Σ5 (310) by 11%, and made the Σ3 (111) of Mo and W give way sooner too, but didn't change that of NiAl's Σ5 (310). A second code, our DFT code, with the unstretched cell's height and shear relaxed, gave seven r²SCAN strengths from 5% lower to 0.5% higher. This sort passed its lab check, of the sign of a guest's effect in metals, but with no margin. By the median of two or three boundaries, r²SCAN had the right sign for 36 of 37 pairs of guest and metal that mechanical tests find embrittled, and for 4 of 6 that they find strengthened. Three of those six changes are within 2% of zero, and it wrongly has Th weaken Ir by about 30%. Two more pairs had too few values. Most of the measurements are loose, and the strengths' sizes are unchecked."], "members": [{"member": "Σ3 (111)[1-10] symmetric tilt boundary, at 5.7 atoms per nm²", "note": "In r²SCAN, the boundary with P has a step that didn't converge, so its highest stress is less sure. In r²SCAN, the boundary with P had parted by its highest stress, with no bond left between the grains' own atoms, so that stress is what the guest's own bonds bear across the gap, and not what the intact boundary bore. In PBEsol and RPBE, the boundary with P left its starting form before its highest stress, as neighbours slid by over 1 Å, so that is a rearranged structure's.", "r²SCAN": -34.1}, {"member": "Σ7 (321)[-111] symmetric tilt boundary, at 2.7 atoms per nm²", "r²SCAN": -7.6, "PBEsol": -5.5, "RPBE": -4.2}, {"member": "Σ9 (114)[1-10] symmetric tilt boundary, at 4.7 atoms per nm²", "r²SCAN": -15.5, "PBEsol": -16.5, "RPBE": -17.3}]}]}